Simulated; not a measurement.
{"series": "Wet etching by HF₂⁻, with 3 further water molecules: Si–H, with OH or SiH₃ on the centre", "what_changes": "the number of SiH₃ groups on the centre", "about": "These values are gathered from the members' own records, and the series may have further members that aren't given here. A pair of members is compared in the methods that have both. The methods disagree on it if two put it in opposite orders, each by more than any stated margin, and it's otherwise too close to tell if one is within that margin. Signs are counted likewise. A percentage is null where the mean size is within the margin. Agreement between methods doesn't show that they're right.", "quantities": [{"quantity": "the free-energy barrier at 25 °C, in kJ/mol, as the largest rise from the separate reactants, their complex or an intermediate", "methods_and_checks": ["Each cluster is a free molecule, whose name gives the bond that breaks after a dash, or as atoms 1 and 2 of its SMILES, and one step's rate isn't a film's etch rate. The functionals' values are def2-TZVPD single points by PySCF 2.15.1, in SMD water unless another continuum is named, on B3LYP-D4's structures, which a learned potential proposed, and with B3LYP-D4's vibrations. Any CCSD(T) is Psi4 1.11's DLPNO, with MP2's correction to the basis limit and ωB97M-V's solvation. The separate reactants are the cluster alone, and the etchant with its waters, each at 1 mol/L but for water, which is pure. Every method's barrier is along the path whose top is the lowest found by ωB97M-V, though it may start from a minimum beside that path, and every method's highest free energy is on that same path, which needn't be the lowest by the other methods. These calculations missed their check against measurements. ωB97M-V's barriers are 13 kJ/mol (17%) off on average for molecules in water, and order 49 of 53 clearly different pairs rightly, but its differences are about as far off as the measured ones are large. Against films' etch rates it's 27 kJ/mol (30%) off for Si, Ge and their compounds, and 44 (54%) too low for metals' oxides. It orders only 24 of 35 clear pairs of films rightly, and wrongly makes nitride faster than silica in dilute HF, and Ge slower than Si in H₂O₂."], "members": [{"member": "Si(OH)₃–H", "note": "Associative.", "ωB97M-V": 65.9, "PBE0-D3(BJ)": 60.8, "r²SCAN-D4": 43.4, "LC-ωPBE-D3(BJ)": 73.7, "CCSD(T)": 73.6, "ωB97M-V in C-PCM": 61.8}, {"member": "Si(SiH₃)(OH)₂–H", "note": "Associative.", "ωB97M-V": 58.9, "PBE0-D3(BJ)": 56.5, "r²SCAN-D4": 48.5, "LC-ωPBE-D3(BJ)": 65.5, "CCSD(T)": 68.0, "ωB97M-V in C-PCM": 54.0}, {"member": "Si(SiH₃)₂(OH)–H", "note": "Associative.", "ωB97M-V": 60.5, "PBE0-D3(BJ)": 64.4, "r²SCAN-D4": 53.8, "LC-ωPBE-D3(BJ)": 69.5, "CCSD(T)": 71.0, "ωB97M-V in C-PCM": 58.6}, {"member": "Si(SiH₃)₃–H", "note": "Associative.", "ωB97M-V": 93.2, "PBE0-D3(BJ)": 92.4, "r²SCAN-D4": 82.2, "LC-ωPBE-D3(BJ)": 98.9, "CCSD(T)": 108.0, "ωB97M-V in C-PCM": 96.6}], "agreement": {"margin": 4.0, "all methods": {"on_each_member's_sign": {"agree": 4, "disagree": 0}, "on_each_pair's_order": {"agree": 3, "disagree": 2, "too_close_to_tell": 1}}, "PBE0-D3(BJ) against ωB97M-V": {"on_each_member's_sign": {"agree": 4, "disagree": 0}, "on_each_pair's_order": {"agree": 4, "disagree": 0, "too_close_to_tell": 2}, "mean_difference": -1.1, "mean_absolute_difference_as_percent_of_the_mean_size": 4.4, "mean_absolute_difference_in_changes_between_members_as_percent_of_their_mean_size": 26.4}, "r²SCAN-D4 against ωB97M-V": {"on_each_member's_sign": {"agree": 4, "disagree": 0}, "on_each_pair's_order": {"agree": 3, "disagree": 2, "too_close_to_tell": 1}, "mean_difference": -12.7, "mean_absolute_difference_as_percent_of_the_mean_size": 18.2, "mean_absolute_difference_in_changes_between_members_as_percent_of_their_mean_size": 44.3}, "LC-ωPBE-D3(BJ) against ωB97M-V": {"on_each_member's_sign": {"agree": 4, "disagree": 0}, "on_each_pair's_order": {"agree": 5, "disagree": 0, "too_close_to_tell": 1}, "mean_difference": 7.28, "mean_absolute_difference_as_percent_of_the_mean_size": 10.4, "mean_absolute_difference_in_changes_between_members_as_percent_of_their_mean_size": 10.2}, "CCSD(T) against ωB97M-V": {"on_each_member's_sign": {"agree": 4, "disagree": 0}, "on_each_pair's_order": {"agree": 4, "disagree": 0, "too_close_to_tell": 2}, "mean_difference": 10.5, "mean_absolute_difference_as_percent_of_the_mean_size": 15.1, "mean_absolute_difference_in_changes_between_members_as_percent_of_their_mean_size": 21.0}, "ωB97M-V in C-PCM against ωB97M-V": {"on_each_member's_sign": {"agree": 4, "disagree": 0}, "on_each_pair's_order": {"agree": 4, "disagree": 0, "too_close_to_tell": 2}, "mean_difference": -1.88, "mean_absolute_difference_as_percent_of_the_mean_size": 5.1, "mean_absolute_difference_in_changes_between_members_as_percent_of_their_mean_size": 25.0}}}, {"quantity": "the path's highest free energy above the separate reactants at 25 °C, in kJ/mol", "methods_and_checks": ["Each cluster is a free molecule, whose name gives the bond that breaks after a dash, or as atoms 1 and 2 of its SMILES, and one step's rate isn't a film's etch rate. The functionals' values are def2-TZVPD single points by PySCF 2.15.1, in SMD water unless another continuum is named, on B3LYP-D4's structures, which a learned potential proposed, and with B3LYP-D4's vibrations. Any CCSD(T) is Psi4 1.11's DLPNO, with MP2's correction to the basis limit and ωB97M-V's solvation. The separate reactants are the cluster alone, and the etchant with its waters, each at 1 mol/L but for water, which is pure. Every method's barrier is along the path whose top is the lowest found by ωB97M-V, though it may start from a minimum beside that path, and every method's highest free energy is on that same path, which needn't be the lowest by the other methods. These calculations missed their check against measurements. ωB97M-V's barriers are 13 kJ/mol (17%) off on average for molecules in water, and order 49 of 53 clearly different pairs rightly, but its differences are about as far off as the measured ones are large. Against films' etch rates it's 27 kJ/mol (30%) off for Si, Ge and their compounds, and 44 (54%) too low for metals' oxides. It orders only 24 of 35 clear pairs of films rightly, and wrongly makes nitride faster than silica in dilute HF, and Ge slower than Si in H₂O₂."], "members": [{"member": "Si(OH)₃–H", "ωB97M-V": 65.9, "PBE0-D3(BJ)": 60.8, "r²SCAN-D4": 43.4, "LC-ωPBE-D3(BJ)": 73.7, "CCSD(T)": 73.6, "ωB97M-V in C-PCM": 61.8}, {"member": "Si(SiH₃)(OH)₂–H", "ωB97M-V": 58.9, "PBE0-D3(BJ)": 56.5, "r²SCAN-D4": 48.5, "LC-ωPBE-D3(BJ)": 65.5, "CCSD(T)": 68.0, "ωB97M-V in C-PCM": 54.0}, {"member": "Si(SiH₃)₂(OH)–H", "ωB97M-V": 60.5, "PBE0-D3(BJ)": 64.4, "r²SCAN-D4": 53.8, "LC-ωPBE-D3(BJ)": 69.5, "CCSD(T)": 71.0, "ωB97M-V in C-PCM": 58.6}, {"member": "Si(SiH₃)₃–H", "ωB97M-V": 93.2, "PBE0-D3(BJ)": 92.4, "r²SCAN-D4": 82.2, "LC-ωPBE-D3(BJ)": 98.9, "CCSD(T)": 108.0, "ωB97M-V in C-PCM": 96.6}], "agreement": {"margin": 4.0, "all methods": {"on_each_member's_sign": {"agree": 4, "disagree": 0}, "on_each_pair's_order": {"agree": 3, "disagree": 2, "too_close_to_tell": 1}}, "PBE0-D3(BJ) against ωB97M-V": {"on_each_member's_sign": {"agree": 4, "disagree": 0}, "on_each_pair's_order": {"agree": 4, "disagree": 0, "too_close_to_tell": 2}, "mean_difference": -1.1, "mean_absolute_difference_as_percent_of_the_mean_size": 4.4, "mean_absolute_difference_in_changes_between_members_as_percent_of_their_mean_size": 26.4}, "r²SCAN-D4 against ωB97M-V": {"on_each_member's_sign": {"agree": 4, "disagree": 0}, "on_each_pair's_order": {"agree": 3, "disagree": 2, "too_close_to_tell": 1}, "mean_difference": -12.7, "mean_absolute_difference_as_percent_of_the_mean_size": 18.2, "mean_absolute_difference_in_changes_between_members_as_percent_of_their_mean_size": 44.3}, "LC-ωPBE-D3(BJ) against ωB97M-V": {"on_each_member's_sign": {"agree": 4, "disagree": 0}, "on_each_pair's_order": {"agree": 5, "disagree": 0, "too_close_to_tell": 1}, "mean_difference": 7.28, "mean_absolute_difference_as_percent_of_the_mean_size": 10.4, "mean_absolute_difference_in_changes_between_members_as_percent_of_their_mean_size": 10.2}, "CCSD(T) against ωB97M-V": {"on_each_member's_sign": {"agree": 4, "disagree": 0}, "on_each_pair's_order": {"agree": 4, "disagree": 0, "too_close_to_tell": 2}, "mean_difference": 10.5, "mean_absolute_difference_as_percent_of_the_mean_size": 15.1, "mean_absolute_difference_in_changes_between_members_as_percent_of_their_mean_size": 21.0}, "ωB97M-V in C-PCM against ωB97M-V": {"on_each_member's_sign": {"agree": 4, "disagree": 0}, "on_each_pair's_order": {"agree": 4, "disagree": 0, "too_close_to_tell": 2}, "mean_difference": -1.88, "mean_absolute_difference_as_percent_of_the_mean_size": 5.1, "mean_absolute_difference_in_changes_between_members_as_percent_of_their_mean_size": 25.0}}}]}